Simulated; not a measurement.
{"title": "Diffusion of Ag through Nb₂N, as an interstitial", "series": ["Ag in conducting nitrides, between the sites", "Guests in Nb₂N, between the sites"], "method": "Plane-wave PAW DFT in our DFT code, in a neutral periodic cell of the ideal crystal, of fixed size, at 0 K, with no zero-point energy or spin–orbit coupling. The learned potential PET-OMat-S 1.0 proposed starting structures, and gives none of the values. r²SCAN relaxed them with quicker settings: a 2×2×2 k-mesh, a smearing of 0.2 eV, coarser grids, larger cores for a host's late metals, and plane waves that fade out around 390 eV. r²SCAN's energies are single points at those structures, on a 6×6×6 mesh (interpolated from a coarser one) with that cutoff at 510 eV and a search for lower electronic and magnetic states, and are extrapolated from a smearing of 0.1 eV to none. PBEsol, RPBE and optB86b-vdW gave single points on the coarse mesh, with spin only where r²SCAN has moments and with those structures stretched to each one's own lattice, and take r²SCAN's correction for the mesh. HSE06 did likewise at r²SCAN's lattice, for r²SCAN's lowest form and highest saddle alone, though a hybrid on so coarse a mesh is unreliable in a conductor.", "search": "The potential found 18 forms and tried 93 paths between them. r²SCAN then made 21 relaxations, screened the saddles that could matter by single points, and made 11 climbing-image elastic bands, from bent starts. No saddle's vibrations were calculated. The search lets the guest push out a host atom that stays near, but adds no other defect to the ideal crystal. This is diffusion through the perfect lattice, while in a real film grain boundaries are often much faster.", "definitions": "The migration barrier is the highest saddle of the lowest path found on which the guest can travel without end, over the defect's lowest form. The highest saddle over the guest's own element is the solution energy plus the barrier. The guest comes from face-centred cubic Ag. A relaxation volume is by how much the defect would swell the crystal at a fixed shape (which the bulk modulus also assumes), and directions are on the conventional cell's three axes.", "known_errors": "Interstitials' barriers in compounds haven't been checked against measurements. In tests, a final mesh 1.6 times as dense moved 9 barriers by 0.01 eV on average (0.4% of their size, and 0.03 eV at most), and 21 vacancies' formation energies by 0.03 eV on average (1.4% of their size, and 0.13 eV at most). Cells of twice the size moved 14 barriers by 0.09 eV on average (3.0% of their size, and 0.39 eV at most), and 12 vacancies' formation energies by 0.07 eV on average (2.3% of their size, and 0.29 eV at most). VASP in our DFT code's place moved 7 barriers by 0.01 eV on average (0.3% of their size, and 0.02 eV at most), and 4 vacancies' formation energies by 0.01 eV on average (0.3% of their size, and 0.02 eV at most). The search can miss a lower path or form. Of 53 routes that a test searched again, twice as hard and with other potentials, 4 ended with a saddle or a resting form over 0.1 eV lower, and 2 with one that much higher, by up to 23% of the barrier. ", "host": {"name": "Nb₂N", "structure": "ε-Fe₂N type, a hexagonal metal with half its octahedral holes filled", "space_group": "P-31m (162)", "r²SCAN lattice constants, Å": [5.304, 5.304, 4.977], "r²SCAN bulk modulus, GPa": 270, "supercell": "108 sites, at least 11.72 Å from their images", "formation energy, eV per atom": {"r²SCAN": -1.05, "PBEsol": -1.07, "RPBE": -0.81, "optB86b-vdW": -1.05}, "r²SCAN mean Bader charges, e": {"Nb": 0.89, "N": -1.78}, "r²SCAN chemical potentials, in eV from the pure elements'": {"Nb-rich": {"Nb": 0.0, "N": -3.15}, "N-rich": {"Nb": -1.58, "N": 0.0}}}, "values": {"migration barrier, eV": {"r²SCAN": 1.39, "PBEsol": 1.24, "RPBE": 1.31, "optB86b-vdW": 1.2, "HSE06": 1.69}, "solution energy, eV": {"r²SCAN": 6.68, "PBEsol": 6.73, "RPBE": 6.62, "optB86b-vdW": 6.58}, "highest saddle over the guest's own element, eV": {"r²SCAN": 8.07, "PBEsol": 7.98, "RPBE": 7.93, "optB86b-vdW": 7.78}, "directions": "That barrier is for travel within the (0 0 1) plane or any equivalent.", "migration barrier in all three dimensions, eV": {"r²SCAN": 2.97, "PBEsol": 3.02, "RPBE": 2.73, "optB86b-vdW": 2.92}, "agreement": "r²SCAN, PBEsol, RPBE and optB86b-vdW put the migration barrier from 1.20 to 1.39 eV, a spread of 14% of r²SCAN's value."}, "rates": {"about": "Each is log₁₀ of a rate in s⁻¹, as ν exp(−E/kT) with that functional's energy. ν is 3.3 THz, the frequency in a sine-shaped well of the limiting hop's r²SCAN height, length and mass. That leaves out the entropy and the number of equivalent hops, which can add two or more decades, and an error of 0.1 eV is 0.75 decades at 400 °C.", "one interstitial's passages over the highest saddle": {"100 °C": {"r²SCAN": -6.3, "PBEsol": -4.3, "RPBE": -5.2, "optB86b-vdW": -3.7}, "400 °C": {"r²SCAN": 2.1, "PBEsol": 3.2, "RPBE": 2.7, "optB86b-vdW": 3.5}, "800 °C": {"r²SCAN": 6.0, "PBEsol": 6.7, "RPBE": 6.4, "optB86b-vdW": 6.9}}}, "the lowest form, in r²SCAN": {"form": "The guest lies off the sites, 0.9 Å from the nearest. Empty or shared site: N (0.9 Å from the guest). An atom of N (3.3 Å from the guest) lies off the sites, 2.15 Å from an atom of Nb.", "guest's nearest atoms' distances, Å": {"Nb": [2.42, 2.42, 2.43, 2.78, 2.78, 2.78]}, "guest's Bader charge, e": -1.16, "guest's Bader volume, Å³": 19.0, "guest's moment, μB": 0.0, "relaxation volume, Å³": 22.1, "atoms around the guest (x y z from it, Å)": "Nb -1.40 1.89 -0.60; Nb -0.93 -2.16 -0.59; Nb 2.34 0.26 -0.59; Nb -1.80 0.03 2.12; Nb 0.93 1.55 2.12; Nb 0.88 -1.58 2.11; N 0.00 0.00 3.27; Nb 0.87 1.54 -2.80; Nb -1.76 -0.02 -2.80; Nb 0.90 -1.52 -2.80; N -2.77 1.55 0.97; N 2.74 1.62 0.97; N 0.04 -3.18 0.97"}, "the highest saddle, in r²SCAN": {"on a hop in which": "the guest moves 1.58 Å", "guest's nearest atoms' distances, Å": {"Nb": [2.33, 2.33, 2.69, 2.69, 2.69, 2.69], "N": [2.74, 2.74, 2.99, 2.99, 2.99, 2.99]}, "guest's Bader charge, e": -0.7, "guest's Bader volume, Å³": 16.4, "guest's moment, μB": 0.0, "relaxation volume, Å³": 18.4, "atoms around the guest (x y z from it, Å)": "Nb 1.43 0.00 -1.83; Nb -1.43 0.00 1.83; Nb 1.82 -1.52 1.27; Nb 1.82 1.52 1.27; Nb -1.82 -1.52 -1.27; Nb -1.82 1.52 -1.27; N 2.74 0.00 0.01; N -2.74 0.00 -0.01; N 0.04 1.54 -2.57; N 0.04 -1.54 -2.57; N -0.04 -1.54 2.57; N -0.04 1.54 2.57; Nb -0.88 -3.02 1.27; Nb -0.88 3.02 1.27; Nb 0.88 -3.02 -1.27; Nb 0.88 3.02 -1.27"}, "path": {"about": "Energies here are r²SCAN's with the quicker settings, over form A, which is the lowest with the final ones. These hops can be repeated without end, and each round advances the guest by 2.65 Å along [1 0 0] on average.", "forms": {"A": {"energy, eV": 0.0, "form": "The guest lies off the sites, 0.9 Å from the nearest. Empty or shared site: N (0.9 Å from the guest). An atom of N (3.3 Å from the guest) lies off the sites, 2.15 Å from an atom of Nb."}, "B": {"energy, eV": 0.87, "form": "The guest lies off the sites, 1.71 Å from the nearest."}}, "hops": [{"from": "B", "to": "B", "in which": "the guest moves 1.58 Å", "top, eV": 1.46}, {"from": "B", "to": "B", "in which": "the guest moves 1.29 Å", "top, eV": 1.09}]}, "run_times": ["r²SCAN relaxation of the perfect supercell, in our DFT code (108 atoms): 61 s on 16 vCPUs (AMD EPYC).", "r²SCAN single points at the full cutoff, on the fine mesh with a search for lower electronic states, and on the coarse mesh, in our DFT code, 3 runs (108 to 109 atoms): 679 to 2,107 s each on 16 vCPUs (AMD EPYC, Intel Xeon).", "single points in PBEsol, RPBE, optB86b-vdW, in our DFT code, 2 runs (108 to 109 atoms): 146 to 1,149 s each on 8 vCPUs (AMD EPYC, Intel Xeon).", "relaxations of a reference crystal or molecule in each functional, in our DFT code, 8 runs (1 to 9 atoms): 7 to 87 s each on 8 vCPUs (AMD EPYC).", "a search for forms and paths with the learned potential PET-OMat-S 1.0, which only proposes structures (109 atoms): 1,320 s on 8 vCPUs (Intel Xeon).", "a stretch of the search for the lowest path, which is many r²SCAN relaxations and elastic bands, in our DFT code, 3 runs (109 atoms): 1,147 to 3,216 s each on 16 vCPUs (AMD EPYC, Intel Xeon).", "r²SCAN single points at the full cutoff, on the fine mesh with a search for lower electronic states, and on the coarse mesh, in our DFT code (109 atoms): 633 s on 32 vCPUs (Intel Xeon).", "single points in HSE06, in our DFT code (109 atoms): 52 s on one H100."]}